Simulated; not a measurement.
{"property": "how strain changes a point defect's energies", "host": "zinc-blende GaP", "formula": "GaP", "defect": "N on a site of P paired with an interstitial H", "symbol": "N_P–H_i", "method": "Plane-wave PAW DFT, in a supercell of 256 sites with one k-point away from Γ, Gaussian smearing of 0.01 eV and no symmetry, at 0 K and without vibrations, dispersion or spin–orbit coupling. Each charge starts from its own lowest site, structure and spin, which a search of many sites, rebonded shapes and random moves had found in r²SCAN and HSE06, without strain and with an older build. HSE06 relaxed the atoms to 0.005 eV/Å without strain, and to 0.01 at each strain of the series. DD-r²SCAN and r²SCAN each moved the atoms again, without strain. Each method has its own lattice and elastic constants, and its cutoff's middle is 510 eV in HSE06, 570 eV in DD-r²SCAN and 570 eV in r²SCAN. DD-r²SCAN is a dielectric-dependent global hybrid on r²SCAN, whose 10.7% of exact exchange is the inverse of r²SCAN's optical permittivity. G₀W₀ gives only the slope of the host's gap, on r²SCAN's orbitals and lattice and among 6×6×6 k-points. Each relaxed cell was searched for lower electronic states, with an open shell's net spin held. A strained one starts from the unstrained structure and magnetic order, so another form may come lower under strain. Dipoles come from the stress less the perfect supercell's, averaged over the defect's own symmetry. Charged formation energies have Kumagai and Oba's correction, with r²SCAN's static permittivity and its slope in the strain. Their dipoles take the band edge's own slope, in place of the program's estimated offset.", "known_error": "Against measurements, and as a share of their mean size, HSE06 missed the volumes of 12 dopants in Si, Ge, GaAs and diamond by 20% on average, the pressure shifts of 16 levels in Si, Ge, GaAs and InP by 19%, and the traceless dipoles of 6 defects in Si and diamond by 26%, with every clear sign right. Most of those levels' shifts are largely the band's own. No other host was checked, and so no oxide or nitride.", "definitions": "Strain and stress are positive in tension. The conventional cell's a lies along x and its b in the plane of x and y, and tensors are listed as xx, yy, zz, yz, xz and xy. The elastic dipole is minus the formation energy's slope in the strain, with the atoms' chemical potentials fixed. The relaxation volume is that energy's slope in the pressure, where 1 Å³ is 6.24 meV/GPa. It's the crystal's change of volume at a fixed number of sites. An atom's listed neighbours are only its nearest, and may leave out bonds that are over about a tenth longer. A charged defect's values depend on where its electrons go, and have the Fermi level tied to the valence band's top unless they name the conduction band. Where a strain splits either edge, dipoles and slopes take its mean, while the series takes the highest valence state and the lowest conduction one. Under biaxial strain the crystal is a film on the named plane with a free face, and under uniaxial stress a bar along the named direction with free sides, both by linear elasticity. Slopes are for the printed orientation under each equivalent plane or direction. The series takes at each sign the one that lowers the energy most, as if the defect could turn. Each charge is oriented and turned by itself, so the difference of two charges' printed slopes needn't be a level's.", "notes": [], "host_crystal": {"space_group": "F-43m", "a_b_c_Å": {"HSE06": [5.465, 5.465, 5.465], "DD-r²SCAN": [5.444, 5.444, 5.444], "r²SCAN": [5.452, 5.452, 5.452]}, "volume_per_atom_Å3": {"HSE06": 20.4, "DD-r²SCAN": 20.17, "r²SCAN": 20.26}, "bulk_modulus_GPa": {"HSE06": 88, "DD-r²SCAN": 91, "r²SCAN": 88}, "elastic_constants_in_HSE06_GPa": {"C11": 142, "C12": 61, "C44": 72}, "band_gap_eV": {"HSE06": 2.27, "DD-r²SCAN": 2.35, "r²SCAN": 1.85}, "gap_under_pressure_meV_per_GPa": {"HSE06": -19.7, "DD-r²SCAN": -18.0, "r²SCAN": -19.1, "G₀W₀": -13.3}, "dipole_to_add_per_unit_charge_for_the_conduction_band_in_HSE06_eV": [-1.7, -1.7, -1.7, 0.0, 0.0, 0.0]}, "states": [{"charge": 1, "net_spin_μB": 0, "structure_in_HSE06": {"point_group_within_0.04_Å": "3m", "in_words": "One N has 1 H at 1.02 Å and 3 Ga at 2.06 Å, and lies 0.42 Å from a site of P, which in the perfect crystal has 4 neighbours at a mean 2.37 Å. One H has 1 N at 1.02 Å, and lies 0.60 Å from a site of P, which in the perfect crystal has 4 neighbours at a mean 2.37 Å. The host's other largest moves are Ga by 0.64 Å.", "nearest_atoms_Å": ["N 0.29 -0.29 0.29", "H -0.29 0.29 -0.29", "Ga 1.36 -1.36 -1.10", "Ga -1.10 -1.36 1.36", "Ga 1.36 1.10 1.36", "Ga -1.69 1.69 -1.69"]}, "Bader_charges_and_volumes_in_HSE06": "N -1.39 e and 15.9 Å³; H +0.30 e and 4.2 Å³; the perfect host's Ga +0.97 e and 14.6 Å³; the perfect host's P -0.97 e and 26.2 Å³", "elastic_dipole_eV": {"HSE06": [-2.6, -2.6, -2.6, -3.7, 3.7, -3.7], "DD-r²SCAN": [-2.7, -2.7, -2.7, -3.7, 3.7, -3.7], "r²SCAN": [-2.5, -2.5, -2.5, -3.6, 3.6, -3.6]}, "relaxation_volume_Å3": {"HSE06": -4.8, "DD-r²SCAN": -4.8, "r²SCAN": -4.6}, "relaxation_volume_with_the_Fermi_level_at_the_conduction_band_Å3": {"HSE06": -8.0, "DD-r²SCAN": -7.7, "r²SCAN": -7.6}, "slopes_of_the_formation_energy": {"meV_per_%_of_biaxial_strain": {"(0 0 1), (0 1 0), (1 0 0)": {"HSE06": 30, "DD-r²SCAN": 31, "r²SCAN": 29}}, "meV_per_%_of_strain_under_uniaxial_stress": {"[1 1 0], [1 0 -1], [0 1 1]": {"HSE06": 53, "DD-r²SCAN": 53, "r²SCAN": 50}, "[1 -1 0], [0 1 -1], [1 0 1]": {"HSE06": -24, "DD-r²SCAN": -22, "r²SCAN": -22}}}}, {"charge": 0, "net_spin_μB": 1, "structure_in_HSE06": {"point_group_within_0.04_Å": "3m", "in_words": "One N has 1 H at 1.04 Å and 3 Ga at 2.03 Å, and lies 0.54 Å from a site of P, which in the perfect crystal has 4 neighbours at a mean 2.37 Å. One H has 1 N at 1.04 Å, and lies 0.50 Å from a site of P, which in the perfect crystal has 4 neighbours at a mean 2.37 Å. The largest moments, in μB, are 0.36 on Ga.", "nearest_atoms_Å": ["N 0.30 -0.30 0.30", "H -0.30 0.30 -0.30", "Ga 1.31 1.14 1.31", "Ga 1.31 -1.31 -1.14", "Ga -1.14 -1.31 1.31", "Ga -1.53 1.53 -1.53"]}, "Bader_charges_and_volumes_in_HSE06": "N -1.44 e and 15.5 Å³; H +0.29 e and 3.6 Å³", "elastic_dipole_eV": {"HSE06": [-3.6, -3.6, -3.6, -4.8, 4.8, -4.8], "DD-r²SCAN": [-3.7, -3.7, -3.7, -4.9, 4.9, -4.9], "r²SCAN": [-3.5, -3.5, -3.5, -4.7, 4.7, -4.7]}, "relaxation_volume_Å3": {"HSE06": -6.6, "DD-r²SCAN": -6.6, "r²SCAN": -6.5}, "slopes_of_the_formation_energy": {"meV_per_%_of_biaxial_strain": {"(0 0 1), (0 1 0), (1 0 0)": {"HSE06": 41, "DD-r²SCAN": 43, "r²SCAN": 41}}, "meV_per_%_of_strain_under_uniaxial_stress": {"[1 1 0], [1 0 -1], [0 1 1]": {"HSE06": 69, "DD-r²SCAN": 71, "r²SCAN": 68}, "[1 -1 0], [0 1 -1], [1 0 1]": {"HSE06": -29, "DD-r²SCAN": -29, "r²SCAN": -28}}}}, {"charge": -1, "net_spin_μB": 0, "structure_in_HSE06": {"point_group_within_0.04_Å": "mm2", "in_words": "One N has 4 Ga at 1.99 to 2.09 Å, and lies 0.15 Å from a site of P, which in the perfect crystal has 4 neighbours at a mean 2.37 Å. One H lies between the sites, with 2 Ga at 1.78 Å. The host's other largest moves are Ga by 0.46 Å and Ga by 0.45 Å.", "nearest_atoms_Å": ["N 1.23 0.00 0.00", "H -1.23 0.00 0.00", "Ga -0.24 1.04 -1.04", "Ga -0.24 -1.05 1.05", "Ga 2.33 1.17 1.17", "Ga 2.33 -1.17 -1.17"]}, "Bader_charges_and_volumes_in_HSE06": "N -1.56 e and 15.9 Å³; H -0.50 e and 6.3 Å³", "elastic_dipole_eV": {"HSE06": [-10.3, -10.7, -10.7, 0.9, 0.0, 0.0], "DD-r²SCAN": [-10.1, -10.7, -10.7, 1.0, 0.0, 0.0], "r²SCAN": [-9.7, -10.4, -10.4, 1.0, 0.0, 0.0]}, "relaxation_volume_Å3": {"HSE06": -19.4, "DD-r²SCAN": -18.6, "r²SCAN": -18.5}, "relaxation_volume_with_the_Fermi_level_at_the_conduction_band_Å3": {"HSE06": -16.2, "DD-r²SCAN": -15.7, "r²SCAN": -15.5}, "slopes_of_the_formation_energy": {"meV_per_%_of_biaxial_strain": {"(0 0 1), (0 1 0)": {"HSE06": 119, "DD-r²SCAN": 117, "r²SCAN": 112}, "(1 0 0)": {"HSE06": 126, "DD-r²SCAN": 128, "r²SCAN": 125}}, "meV_per_%_of_strain_under_uniaxial_stress": {"[1 1 0], [1 -1 0], [1 0 -1], [1 0 1]": {"HSE06": 58, "DD-r²SCAN": 57, "r²SCAN": 55}, "[0 1 1]": {"HSE06": 52, "DD-r²SCAN": 52, "r²SCAN": 51}, "[0 1 -1]": {"HSE06": 71, "DD-r²SCAN": 73, "r²SCAN": 71}}}}], "levels": [{"transition": "(+1/0)", "above_the_valence_band_eV": {"HSE06": 1.34, "DD-r²SCAN": 1.27, "r²SCAN": 0.99}, "growth_of_its_distance_from_the_valence_band_meV_per_GPa": {"HSE06": -11, "DD-r²SCAN": -11, "r²SCAN": -12}, "growth_of_its_distance_from_the_conduction_band_meV_per_GPa": {"HSE06": -8, "DD-r²SCAN": -7, "r²SCAN": -7}}, {"transition": "(0/-1)", "above_the_valence_band_eV": {"HSE06": 1.87, "DD-r²SCAN": 1.83, "r²SCAN": 1.53}, "growth_of_its_distance_from_the_valence_band_meV_per_GPa": {"HSE06": -80, "DD-r²SCAN": -75, "r²SCAN": -75}, "growth_of_its_distance_from_the_conduction_band_meV_per_GPa": {"HSE06": 60, "DD-r²SCAN": 57, "r²SCAN": 56}}], "agreement_of_the_methods": "Each of the defect's volumes and slopes has 3 methods. Of the 20 that aren't close to zero, they agree on every sign, and their range is a median 5% of the largest size. They agree on the order of the charges' volumes.", "series_in_HSE06": {"hydrostatic_pressure": {"volume_change_%": [-1.5, 0.0, 1.5], "pressure_GPa": [1.36, 0.0, -1.27], "band_gap_eV": [2.246, 2.271, 2.295], "charge_+1": {"change_in_formation_energy_meV": [-42, 0, 38], "the_same_at_the_conduction_band_meV": [-67, 0, 61], "mean_distance_from_N_to_its_1_nearest_H_Å": [1.02, 1.021, 1.021], "mean_distance_from_H_to_its_1_nearest_N_Å": [1.02, 1.021, 1.021]}, "charge_0": {"change_in_formation_energy_meV": [-56, 0, 52], "mean_distance_from_N_to_its_1_nearest_H_Å": [1.039, 1.039, 1.038], "mean_distance_from_H_to_its_1_nearest_N_Å": [1.039, 1.039, 1.038]}, "charge_-1": {"change_in_formation_energy_meV": [-163, 0, 154], "mean_distance_from_N_to_its_4_nearest_Ga_Å": [2.028, 2.037, 2.047], "mean_distance_from_H_to_its_2_nearest_Ga_Å": [1.78, 1.78, 1.78]}, "(+1/0)_above_the_valence_band_eV": [1.328, 1.343, 1.357], "(0/-1)_above_the_valence_band_eV": [1.762, 1.868, 1.971]}, "biaxial_strain_on_(0 0 1)_unless_another_is_named": {"strain_%": [-2.0, -1.0, 0.0, 1.0, 2.0], "stress_GPa": [-3.21, -1.55, 0.0, 1.46, 2.82], "volume_change_per_unit_strain": 1.14, "band_gap_eV": [2.047, 2.16, 2.271, 2.114, 1.96], "rise_of_the_valence_top_beyond_its_mean_slope_meV": [82, 39, 0, 71, 138], "what_spin–orbit_coupling_would_add_to_that_rise_meV": [-1, -1, 0, -19, -24], "charge_+1": {"change_in_formation_energy_meV": [-4, 3, 0, 95, 176], "the_same_at_the_conduction_band_meV": [-228, -109, 0, -62, -135], "mean_distance_from_N_to_its_1_nearest_H_Å": [1.02, 1.021, 1.021, 1.021, 1.021], "mean_distance_from_H_to_its_1_nearest_N_Å": [1.02, 1.021, 1.021, 1.021, 1.021]}, "charge_0": {"change_in_formation_energy_meV": [-106, -47, 0, 36, 64], "mean_distance_from_N_to_its_1_nearest_H_Å": [1.038, 1.039, 1.039, 1.038, 1.038], "mean_distance_from_H_to_its_1_nearest_N_Å": [1.038, 1.039, 1.039, 1.038, 1.038]}, "charge_-1": {"plane": ["(1 0 0)", "(1 0 0)", null, "(0 0 1)", "(0 0 1)"], "change_in_formation_energy_meV": [-350, -169, 0, 46, 92], "mean_distance_from_N_to_its_4_nearest_Ga_Å": [2.027, 2.032, 2.037, 2.046, 2.055], "mean_distance_from_H_to_its_2_nearest_Ga_Å": [1.759, 1.77, 1.78, 1.775, 1.771]}, "(+1/0)_above_the_valence_band_eV": [1.241, 1.294, 1.343, 1.284, 1.231], "(0/-1)_above_the_valence_band_eV": [1.624, 1.746, 1.868, 1.878, 1.897]}, "uniaxial_stress_along_[1 1 0]_unless_another_is_named": {"strain_%": [-1.0, 0.0, 1.0], "stress_GPa": [-1.5, 0.0, 1.44], "volume_change_per_unit_strain": 0.56, "band_gap_eV": [2.176, 2.271, 2.184], "rise_of_the_valence_top_beyond_its_mean_slope_meV": [60, 0, 34], "what_spin–orbit_coupling_would_add_to_that_rise_meV": [-17, 0, -6], "charge_+1": {"direction": ["[1 1 0]", null, "[1 -1 0]"], "change_in_formation_energy_meV": [7, 0, 6], "the_same_at_the_conduction_band_meV": [-89, 0, -82], "mean_distance_from_N_to_its_1_nearest_H_Å": [1.021, 1.021, 1.021], "mean_distance_from_H_to_its_1_nearest_N_Å": [1.021, 1.021, 1.021]}, "charge_0": {"direction": ["[1 1 0]", null, "[1 -1 0]"], "change_in_formation_energy_meV": [-70, 0, -32], "mean_distance_from_N_to_its_1_nearest_H_Å": [1.039, 1.039, 1.038], "mean_distance_from_H_to_its_1_nearest_N_Å": [1.039, 1.039, 1.038]}, "charge_-1": {"direction": ["[0 1 -1]", null, "[0 1 1]"], "change_in_formation_energy_meV": [-134, 0, 16], "mean_distance_from_N_to_its_4_nearest_Ga_Å": [2.036, 2.037, 2.04], "mean_distance_from_H_to_its_2_nearest_Ga_Å": [1.774, 1.78, 1.783]}, "(+1/0)_above_the_valence_band_eV": [1.266, 1.343, 1.305], "(0/-1)_above_the_valence_band_eV": [1.805, 1.868, 1.916]}}, "run_times": ["HSE06 relaxation and search for lower states of the perfect supercell, in the DFT code (256 atoms): 81 s on one H100.", "HSE06 relaxation and search for lower states, in the DFT code, 2 runs (257 atoms): 84 s each on one H200.", "HSE06 relaxations and searches for lower states under strain of the perfect supercell, in the DFT code, 6 runs (256 atoms): 134 to 256 s each on one H200.", "HSE06 relaxations and searches for lower states under strain of the perfect supercell, in the DFT code (256 atoms): 145 s on one H100.", "HSE06 relaxations and searches for lower states under strain, in the DFT code, 3 runs (257 atoms): 567 to 586 s each on one H200.", "HSE06 relaxation and search for lower states, in the DFT code (257 atoms): 85 s on one H100.", "DD-r²SCAN relaxation and search for lower states of the perfect supercell, in the DFT code (256 atoms): 99 s on one H200.", "DD-r²SCAN relaxation and search for lower states, in the DFT code, 3 runs (257 atoms): 98 to 108 s each on one H200.", "r²SCAN relaxation and search for lower states of the perfect supercell, in the DFT code (256 atoms): 223 s on 32 vCPUs (AMD EPYC).", "r²SCAN relaxation and search for lower states, in the DFT code, 3 runs (257 atoms): 261 to 298 s each on 32 vCPUs (AMD EPYC, Intel Xeon)."]}